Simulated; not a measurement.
{"film": "amorphous In–Ga–Zn oxide (In:Ga:Zn = 1:3:2)", "defect": "one added O", "series": "Added O atoms in amorphous In–Ga–Zn oxide (In:Ga:Zn = 1:3:2), from site to site", "method": "Plane-wave PAW DFT in our DFT code, at the one k-point (¼, ¼, ¼) and at the film's own fixed lattice. r²SCAN found the structures, with the middle of a smooth cutoff at 330 eV in the searches and then at 540 eV. HSE06, DD-PBE0 and HISS are single points at those structures, at 510 eV. DD-PBE0 has 1/ε∞ = 0.294 of exact exchange, by the film's calculated ε∞, and HISS is a double range-separated hybrid. An even number of electrons was relaxed without spin, and then tested for a lower magnetic state in r²SCAN, but in the hybrids only at a peroxide's saddles with a narrow gap. \"HSE06, relaxed\" is no single point, but has each structure converged again in HSE06. At each charge DFT relaxed starting structures about the site. Where a first round of those gave a form of the wanted sort, with an even number of electrons, a learned potential proposed more. The lowest form of that sort was taken, which needn't be the lowest in the cell. Where hops were searched, it then settled, step by step, into any lower minimum that it reaches with its charge kept, either over less than 0.2 eV or, if that minimum is no hop away, by a way no higher than its lowest hop. The film wasn't annealed about it. At −2 the added O is an oxide ion like the rest, and is taken to be the one that is left over when all O are matched to the perfect film's sites by the least movement. At 0 two O are bonded, as a peroxide. The first starts lay within about 3.5 Å of the chosen O, and were followed wherever they relaxed to. The charge −1, which has one hole within 4.2 Å of the added O, was searched from their forms. A single hole counts as trapped if two atoms have at least 0.45 of its spin in r²SCAN, by Hirshfeld's moments. r²SCAN tends to spread a hole, and to distort the film too little about it. It may find none where a hybrid would, and the hybrids' single points may bind one too weakly. That, or a missed form, would make the correlation energy U too low. So a hole was also relaxed in HSE06 directly, with the metals pushed back from one O near the defect, and the spin set there. It began from r²SCAN's lowest minimum, or from the form with no hole, and r²SCAN's starts may include its result. In \"HSE06, relaxed\", levels and comparisons between sites take the lower of the two forms, unless that hole went over 4.2 Å away. Where it's over 0.1 eV the lower, those comparisons leave out the other methods' values that involve this charge, as a film's means always do. They leave out those values in every method where HSE06's hole didn't stay at the defect, and r²SCAN's lies over 0.2 eV above one that spread or went elsewhere. A hop moves the defect by over 1.5 Å, or changes which anions are bonded to each other. It keeps its charge all the way, and in r²SCAN has a barrier back of at least 0.15 eV. Ways on which the charge leaves for a band weren't aimed at, and don't count. An oxide ion often moves by pushing on the next, so any O within 3 Å of it may make that move. But where the spare's own place moves no more than 1.5 Å, it's called a rearrangement, and isn't ranked among the ion's hops. A peroxide's paths were searched without spin, so a lower one on which its two holes part would be missed. A hop's barrier is r²SCAN's highest saddle over the start, with no zero-point energy or correction for images. Where it has several, those within 0.1 eV of that one were tested too, and some lower ones, as where its prefactor is large. So was every saddle at which a peroxide's bond is over 1.6 Å long, or shared with a third O, as the hybrids raise those. Its rate adds the waiting time over any of them that lengthens the wait by a quarter or more in some method. An untested one may still be the slowest. A rate is along that one way, and counts no time in any minimum but the start. A hop's end may fall further. A single hop may be undone, so these aren't the activation energies of diffusion. Climbing-image nudged elastic bands (NEBs) ran towards the likeliest neighbouring minima. A saddle was sought at each hump, and any that converged was relaxed down both sides, until saddles, or NEBs with no hump, joined the two ends, or a few rounds had run. The lowest hops found are given, with each sort of end in turn. Rates are from harmonic transition-state theory with quantum modes and no thermal expansion, times Skodje and Truhlar's tunnelling factor for a parabolic barrier. A prefactor is one saddle's rate divided by exp(−barrier/kT), so it includes the zero-point energy, which the barrier leaves out. Every method's rate has r²SCAN's prefactor, in which any other mode within 15 cm⁻¹ of zero counts as 15. The modes are the whole cell's, at the lower cutoff. Structures and charges are r²SCAN's. A way that was still unjoined after a few rounds of NEBs was dropped, unless those put it under every joined hop, in which case more were run. In, Ga and Zn count as bonded to O, F or N within 2.65, 2.35 and 2.5 Å, and to Cl within 0.35 more. Two anions are bonded within 2.1 Å, or 2.3 with Cl. A metal's count of O leaves out an added O₂. Its bond to O is broken or made if it passes that length by 0.15 Å on both sides.", "film's_making": "The film is modelled by 8 cubic, periodic and stoichiometric cells of 168 atoms, with no surface and no hydrogen of their own. A learned potential cooled each from a melt, at 10 K/ps from 1,900 to 700 K, at no pressure. r²SCAN relaxed the cells to zero pressure, though a cube keeps a shear stress of about 1 GPa, and aged them: it put a vacancy (neutral, and +2) or a proton at each O, or a hydride beside each metal atom, relaxed, undid that and relaxed again, and kept any form that was over 0.04 eV lower with no O–O or metal–metal bond. A wider search can still find lower ones. A sputtered or ALD film isn't made so, and its structure may differ.", "known_errors": "At 14 sites of seven such defects in two compositions, r²SCAN's search was repeated with about twice the starts and paths. Two, of F and Cl in an O's place, found lower starts and hadn't ended. Of the others' 14 lowest barriers, eight stayed within 0.05 eV, and six fell, by 3 to 23%, so a lower hop is often missed. Converged again in cells four times as large, in r²SCAN at the lower cutoff, 13 barriers moved by 0.06 eV (root mean square; 4% of their mean), and one of them by about 20%. Another, which moves 26 atoms, didn't converge there. At the same structures, 94 r²SCAN barriers, none of them O₂'s, differed in VASP by 0.05 eV (root mean square; 4% of their mean), and the oxide ion's by 9%. Against the RPA at the same structures, 131 barriers of F, Cl, N₂ and the oxide ion differed by 8% in r²SCAN, 4% in HSE06, 5% in DD-PBE0 and 14% in HISS (root mean squares, over their mean of 1.3 eV). But 31 of a peroxide were on average 5% under the RPA's in r²SCAN, and 28% over it in HSE06, 33% in DD-PBE0 and 55% in HISS. These defects' prefactors weren't tested, and nor was the harmonic approximation.", "lab_check": "We know of no measured barrier or rate that is surely this defect's, so these values are unchecked.", "cell": {"atoms": "In12 Ga36 Zn24 O96", "side_Å": 12.81, "film's_density_g/cm³": 5.48}, "site": "cell 2, site 85, an O that was chosen at random, apart from its cell's others", "charges": [{"charge": "−2", "start": {"it_is": "an oxide ion", "its_anions": [{"atom": "O", "its_metals_(and_how_many_O_each_has)": "Ga at 1.84 Å (4 O), Ga at 1.88 Å (5 O), Zn at 2.00 Å (4 O)", "Bader_charge_e": -1.33}]}, "other_charges'_lowest_forms,_with_electrons_at_the_conduction_edge": {"0": {"away_Å": 4.7, "over_this_start,_with_that_move_but_no_barrier_eV": {"r²SCAN": 3.08, "HSE06": 3.45, "DD-PBE0": 4.4, "HISS": 4.23, "HSE06, relaxed": 3.47}}, "−1": {"away_Å": 0.2, "over_this_start,_with_that_move_but_no_barrier_eV": {"r²SCAN": 1.55, "HSE06": 1.99, "DD-PBE0": 2.5, "HISS": 2.52, "HSE06, relaxed": 1.97}}}, "search": "43 relaxations at neighbouring places, 29 NEBs and 30 saddles, some of which may be the same, with some steps of its lowest way taken from another search in this cell, whose relaxations and NEBs aren't in these counts", "hops": [{"hop": "the spare oxide ion moves on", "the_spare's_place_moves,_whichever_O_takes_it,_by_Å": 9.45, "saddles_on_the_way": 5, "film's_change": {"furthest_move": "O by 2.51 Å", "move_over_0.5_Å": "7 O, 2 Zn and 2 Ga", "bonds_broken": "6 Ga–O and 6 Zn–O", "bonds_made": "1 In–O, 4 Ga–O and 7 Zn–O"}, "saddle": {"its_unstable_mode_moves_most": "O", "moving_O's_metals": "Ga at 1.80 Å (4 O), Zn at 1.88 Å (5 O), Ga at 2.30 Å (5 O), Zn at 2.45 Å (5 O)", "atoms_within_3.5_Å_of_the_moving_O_xyz": "O 0.00 0.00 0.00; Ga -0.55 1.18 1.25; Zn -0.57 -1.54 -0.91; Ga 1.16 1.74 -0.94; Zn 2.19 -1.08 0.09; O 0.84 2.32 0.81; O 2.60 0.64 -0.67; O 0.84 -2.64 0.02; O 0.16 1.46 -2.43; O -0.32 0.46 2.91; O -2.15 1.94 0.67; O 0.77 -1.59 -2.55; Zn 1.45 -0.58 3.06", "imaginary_wavenumber_cm⁻¹": 67}, "end": {"it_is": "an oxide ion", "its_anions": [{"atom": "O", "its_metals_(and_how_many_O_each_has)": "Ga at 1.87 Å (5 O), Ga at 1.92 Å (5 O), Zn at 1.97 Å (5 O), Zn at 2.12 Å (5 O)", "Bader_charge_e": -1.3}]}, "end_over_the_start_eV": {"r²SCAN": 1.16, "HSE06": 1.01, "DD-PBE0": 0.96, "HISS": 0.8, "HSE06, relaxed": 1.0}, "barrier_eV": {"r²SCAN": 1.72, "HSE06": 1.6, "DD-PBE0": 1.54, "HISS": 1.4, "HSE06, relaxed": 1.59}, "barrier's_range_across_methods": {"eV": 0.32, "percent_of_their_mean": 21}, "repeats": [{"method": "r²SCAN in VASP 6.6.1, with its usual PAW potentials (In_d, Ga_d, Zn and O), at 600 eV and at the same k-point and structures. Where a filled level lies within 0.5 eV of the conduction edge, the lower of a singlet and a triplet is taken. A charged cell's PBEsol start warns of BRMIX, as it begins from neutral atoms.", "barrier_eV": 1.91}], "zero-point_change_eV": 0.07, "other_saddles_that_slow_it": [{"over_r²SCAN's_highest_eV": {"r²SCAN": -0.03, "HSE06": -0.02, "DD-PBE0": -0.01, "HISS": 0.01}, "imaginary_wavenumber_cm⁻¹": 120, "zero-point_change_eV": 0.06, "prefactor_THz": {"100 °C": 1.4, "250 °C": 2.2, "400 °C": 2.6}}], "rates": {"100 °C": {"prefactor_THz": 1.0, "log10_of_the_rate_per_second": {"r²SCAN": -11.3, "HSE06": -9.7, "DD-PBE0": -9.0, "HISS": -7.1, "HSE06, relaxed": -9.7}, "range_in_decades": 4.2}, "250 °C": {"prefactor_THz": 1.7, "log10_of_the_rate_per_second": {"r²SCAN": -4.5, "HSE06": -3.4, "DD-PBE0": -2.9, "HISS": -1.5, "HSE06, relaxed": -3.3}, "range_in_decades": 3.0}, "400 °C": {"prefactor_THz": 2.1, "log10_of_the_rate_per_second": {"r²SCAN": -0.7, "HSE06": 0.1, "DD-PBE0": 0.5, "HISS": 1.6, "HSE06, relaxed": 0.2}, "range_in_decades": 2.3}}, "notes": ["Its rates count the other saddle given too, while the barrier and the prefactor beside them are those of r²SCAN's highest alone. A height over it is from single points at both saddles, as the search left them, with spin tested only at a narrow gap. Relaxed HSE06 takes HSE06's."]}, {"hop": "the spare oxide ion moves on", "the_spare's_place_moves,_whichever_O_takes_it,_by_Å": 4.59, "saddles_on_the_way": 5, "film's_change": {"furthest_move": "O by 2.59 Å", "move_over_0.5_Å": "7 O, 4 Ga and 3 Zn", "bonds_broken": "7 Ga–O and 6 Zn–O", "bonds_made": "3 In–O, 6 Ga–O and 3 Zn–O"}, "saddle": {"its_unstable_mode_moves_most": "Ga", "moving_O's_metals": "Ga at 1.81 Å (4 O), Zn at 1.88 Å (4 O), In at 2.04 Å (5 O)", "atoms_within_3.5_Å_of_the_moving_O_xyz": "O 0.00 0.00 0.00; Ga -1.42 0.49 -1.02; Zn 1.68 -0.84 0.12; In -0.46 1.03 1.70; O -0.30 -1.13 -2.26; O -1.54 2.03 0.02; O 1.28 -0.95 2.16; O -1.66 -0.63 2.38; O 3.13 0.33 -0.61; Ga -0.25 -1.74 2.88; O 1.44 1.83 2.45; O 1.23 1.40 -2.82; Zn -0.11 -2.94 -1.73; O -2.30 -2.60 0.01; O -3.47 0.01 0.26; O 2.22 -2.63 -0.54", "imaginary_wavenumber_cm⁻¹": 97}, "end": {"it_is": "an oxide ion", "its_anions": [{"atom": "O", "its_metals_(and_how_many_O_each_has)": "Ga at 1.99 Å (5 O), Zn at 2.07 Å (4 O), Ga at 2.09 Å (5 O), In at 2.21 Å (6 O)", "Bader_charge_e": -1.31}]}, "end_over_the_start_eV": {"r²SCAN": 1.48, "HSE06": 1.46, "DD-PBE0": 1.46, "HISS": 1.43, "HSE06, relaxed": 1.44}, "barrier_eV": {"r²SCAN": 2.0, "HSE06": 1.91, "DD-PBE0": 1.91, "HISS": 1.86, "HSE06, relaxed": 1.91}, "barrier's_range_across_methods": {"eV": 0.13, "percent_of_their_mean": 7}, "zero-point_change_eV": 0.04, "other_saddles_that_slow_it": [{"over_r²SCAN's_highest_eV": {"r²SCAN": -0.05, "HSE06": -0.03, "DD-PBE0": -0.05, "HISS": -0.1}, "imaginary_wavenumber_cm⁻¹": 51, "zero-point_change_eV": 0.06, "prefactor_THz": {"100 °C": 2.4, "250 °C": 3.8, "400 °C": 4.7}}, {"over_r²SCAN's_highest_eV": {"r²SCAN": -0.07, "HSE06": -0.02, "DD-PBE0": -0.02, "HISS": 0.0}, "imaginary_wavenumber_cm⁻¹": 111, "zero-point_change_eV": 0.03, "prefactor_THz": {"100 °C": 4.1, "250 °C": 5.4, "400 °C": 6.2}}], "rates": {"100 °C": {"prefactor_THz": 8.2, "log10_of_the_rate_per_second": {"r²SCAN": -14.4, "HSE06": -13.5, "DD-PBE0": -13.4, "HISS": -12.8, "HSE06, relaxed": -13.4}, "range_in_decades": 1.6}, "250 °C": {"prefactor_THz": 11.0, "log10_of_the_rate_per_second": {"r²SCAN": -6.6, "HSE06": -6.0, "DD-PBE0": -5.9, "HISS": -5.4, "HSE06, relaxed": -5.9}, "range_in_decades": 1.1}, "400 °C": {"prefactor_THz": 13.0, "log10_of_the_rate_per_second": {"r²SCAN": -2.3, "HSE06": -1.8, "DD-PBE0": -1.8, "HISS": -1.4, "HSE06, relaxed": -1.8}, "range_in_decades": 0.9}}, "notes": ["Its rates count the other saddles given too, while the barrier and the prefactor beside them are those of r²SCAN's highest alone. A height over it is from single points at both saddles, as the search left them, with spin tested only at a narrow gap. Relaxed HSE06 takes HSE06's.", "Much of the cell rearranges on the way, so its barrier and prefactor may depend strongly on the cell's size."]}], "barriers_of_the_other_hops_that_were_found,_in_r²SCAN_at_the_lower_cutoff_eV": [2.02, 2.03, 2.38], "notes": ["While its hops were searched, it settled 0.24 eV under the first search's lowest form, in r²SCAN, and they start from there.", "In r²SCAN, another charge's lowest form lies under the top of every hop that was found, so it may sooner change its charge. Doing so in place may take more."]}, {"charge": "0", "start": {"it_is": "a peroxide ion", "bonds": ["O–O at 1.487 Å"], "its_anions": [{"atom": "O", "its_metals_(and_how_many_O_each_has)": "Ga at 1.94 Å (4 O), Ga at 2.12 Å (5 O)", "Bader_charge_e": -0.71}, {"atom": "O", "its_metals_(and_how_many_O_each_has)": "Zn at 2.02 Å (5 O), Ga at 2.16 Å (6 O), Zn at 2.19 Å (6 O)", "Bader_charge_e": -0.72}]}, "other_charges'_lowest_forms,_with_electrons_at_the_conduction_edge": {"−1": {"away_Å": 4.7, "over_this_start,_with_that_move_but_no_barrier_eV": {"r²SCAN": -1.53, "HSE06": -1.46, "DD-PBE0": -1.9, "HISS": -1.71, "HSE06, relaxed": -1.51}}, "−2": {"away_Å": 4.7, "over_this_start,_with_that_move_but_no_barrier_eV": {"r²SCAN": -3.08, "HSE06": -3.45, "DD-PBE0": -4.4, "HISS": -4.23, "HSE06, relaxed": -3.47}}}, "search": "36 relaxations at neighbouring places, 14 NEBs and 20 saddles, some of which may be the same", "hops": [{"hop": "the O–O bond passes to another pair of O", "saddles_on_the_way": 2, "film's_change": {"furthest_move": "O by 2.14 Å", "move_over_0.5_Å": "4 O", "bonds_broken": "2 Ga–O and 2 Zn–O", "bonds_made": "1 Ga–O and 2 Zn–O"}, "saddle": {"its_unstable_mode_moves_most": "O", "bonds": ["O–O at 2.016 Å", "O–O at 1.893 Å"], "its_anions": [{"atom": "O", "its_metals_(and_how_many_O_each_has)": "Ga at 1.91 Å (5 O), Ga at 1.92 Å (4 O), Zn at 2.02 Å (5 O)", "Bader_charge_e": -1.11}, {"atom": "O", "its_metals_(and_how_many_O_each_has)": "Ga at 1.97 Å (5 O), Ga at 2.08 Å (5 O), In at 2.16 Å (5 O)", "Bader_charge_e": -1.02}, {"atom": "O", "its_metals_(and_how_many_O_each_has)": "Ga at 1.91 Å (5 O), Zn at 1.92 Å (5 O)", "Bader_charge_e": -0.67}], "moving_O's_metals": "Ga at 1.91 Å (5 O), Zn at 1.92 Å (5 O)", "atoms_within_3.5_Å_of_the_moving_O_xyz": "O 0.00 0.00 0.00; O -1.35 -1.30 0.27; Ga 0.51 -1.84 -0.01; Zn -1.30 0.82 -1.16; O 1.63 1.11 -0.40; O 1.96 -1.40 -1.35; O 0.91 -2.12 1.77; Ga 1.87 0.48 -2.18; O 0.17 0.39 -2.90; O -2.87 0.89 0.21; Zn 1.07 2.84 0.48; Ga -2.70 -0.41 1.58; O -1.49 -0.03 2.92; Zn 0.22 -1.01 3.24; O -1.21 2.60 -1.87; O 0.27 -3.30 -1.09; Ga 3.26 1.10 0.62", "imaginary_wavenumber_cm⁻¹": 304}, "end": {"it_is": "a peroxide ion", "bonds": ["O–O at 1.471 Å"], "its_anions": [{"atom": "O", "its_metals_(and_how_many_O_each_has)": "Ga at 1.85 Å (4 O), Zn at 1.90 Å (5 O)", "Bader_charge_e": -0.71}, {"atom": "O", "its_metals_(and_how_many_O_each_has)": "Ga at 2.03 Å (5 O), In at 2.13 Å (5 O)", "Bader_charge_e": -0.7}]}, "end_over_the_start_eV": {"r²SCAN": 0.5, "HSE06": 0.48, "DD-PBE0": 0.46, "HISS": 0.38, "HSE06, relaxed": 0.47}, "barrier_eV": {"r²SCAN": 1.12, "HSE06": 1.51, "DD-PBE0": 1.61, "HISS": 1.79, "HSE06, relaxed": 1.5}, "barrier's_range_across_methods": {"eV": 0.67, "percent_of_their_mean": 45}, "repeats": [{"method": "r²SCAN in VASP 6.6.1, with its usual PAW potentials (In_d, Ga_d, Zn and O), at 600 eV and at the same k-point and structures. Where a filled level lies within 0.5 eV of the conduction edge, the lower of a singlet and a triplet is taken. A charged cell's PBEsol start warns of BRMIX, as it begins from neutral atoms.", "barrier_eV": 1.13}], "zero-point_change_eV": -0.03, "rates": {"100 °C": {"prefactor_THz": 7.9, "log10_of_the_rate_per_second": {"r²SCAN": -2.2, "HSE06": -7.5, "DD-PBE0": -8.8, "HISS": -11.2, "HSE06, relaxed": -7.3}, "range_in_decades": 9.1}, "250 °C": {"prefactor_THz": 7.0, "log10_of_the_rate_per_second": {"r²SCAN": 2.1, "HSE06": -1.7, "DD-PBE0": -2.6, "HISS": -4.4, "HSE06, relaxed": -1.6}, "range_in_decades": 6.5}, "400 °C": {"prefactor_THz": 6.6, "log10_of_the_rate_per_second": {"r²SCAN": 4.5, "HSE06": 1.5, "DD-PBE0": 0.8, "HISS": -0.6, "HSE06, relaxed": 1.6}, "range_in_decades": 5.0}}}], "barriers_of_the_other_hops_that_were_found,_in_r²SCAN_at_the_lower_cutoff_eV": [1.44, 1.68, 1.75, 2.05, 2.26], "notes": ["In r²SCAN, HSE06, DD-PBE0, HISS and relaxed HSE06, another charge's lowest form lies under the top of every hop that was found, so it may sooner change its charge in a film that has free electrons. Doing so in place may take more."]}], "note_on_the_runs": "A run of rough relaxations has up to four, with the time of all and the steps of the longest.", "run_times": ["rough r²SCAN relaxations of a search, in our DFT code, 21 runs (169 atoms): 366 to 2,681 s each on 4 vCPUs (AMD EPYC, Intel Xeon).", "rough r²SCAN bands, with their saddles and descents, in our DFT code, 43 runs (169 atoms): 352 to 6,194 s each on 4 vCPUs (AMD EPYC, Intel Xeon).", "r²SCAN saddle search and single point, in our DFT code, 3 runs (169 atoms): 267 to 1,212 s each on 8 vCPUs (AMD EPYC, Intel Xeon).", "single points in HSE06, DD-PBE0, HISS, with the search for lower states, in our DFT code, 2 runs (169 atoms): 45 to 48 s each on one H100.", "HSE06 saddle search and single point, in our DFT code, 2 runs (169 atoms): 36 to 39 s each on one H100.", "r²SCAN relaxation and single point, in our DFT code, 3 runs (169 atoms): 397 to 727 s each on 8 vCPUs (Intel Xeon).", "single points in HSE06, DD-PBE0, HISS, with the search for lower states, in our DFT code, 4 runs (169 atoms): 636 to 2,469 s each on 16 vCPUs (AMD EPYC, Intel Xeon).", "HSE06 relaxation and single point, in our DFT code (169 atoms): 27 s on one H100.", "the whole cell's rough r²SCAN force constants, by finite differences, in our DFT code, 4 runs (169 atoms): 11,007 to 18,805 s each on 4 vCPUs (AMD EPYC, Intel Xeon).", "the whole cell's rough r²SCAN force constants, by finite differences, in our DFT code, 4 runs (169 atoms): 169 to 192 s each on one H100.", "HSE06 saddle search and single point, in our DFT code (169 atoms): 569 s on 16 vCPUs (AMD EPYC).", "HSE06 relaxation and single point, in our DFT code, 2 runs (169 atoms): 366 to 490 s each on 16 vCPUs (AMD EPYC).", "single points in r²SCAN, HSE06, DD-PBE0, HISS, with the search for lower states, in our DFT code, 5 runs (169 atoms): 39 to 60 s each on one H100."]}